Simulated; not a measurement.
{"material": "amorphous Ge₁₆Sb₁₃Te₃₆.₉Se₃₄.₁", "family": "chalcogenide glasses", "design": {"Ge": 16, "As": 0, "Sb": 13, "Si": 0, "Ga": 0, "chalcogens": {"Te": 52, "Se": 48}}, "nominal_atomic_percent": {"Ge": 16, "Sb": 13, "Te": 36.92, "Se": 34.08}, "method": "One small cell of this glass, which a learned potential quenched from the melt. r²SCAN-D3 in the DFT code relaxed the atoms without spin, in a cell whose volume the potential had set, and HSE06 was run on the result. A gap lies between a cell's highest filled and lowest empty levels at Γ. The gap without tail states leaves about four orbitals per hundred atoms out of each band. The formation energy is from the elements' crystals, with no correction. The quench is many orders of magnitude faster than any real melt's, and the glass has no hydrogen or pores, so a deposited film may be denser or lighter. This composition may crystallise or unmix when it is really melted. In tests r²SCAN-D3 lowered the potential's resting cells by 20 to 75 meV/atom, so the potential's structures are approximate.", "check_against_measurements": "None of these values has been checked against measurements.", "atoms_in_the_cell": {"Ge": 12, "Sb": 10, "Se": 26, "Te": 28}, "shows_crystalline_order": false, "formation_energy_ev_per_atom": -0.084, "r2scan_gap_ev": 1.009, "r2scan_gap_without_tail_states_ev": 1.366, "hse06_gap_ev": 1.44, "hse06_gap_without_tail_states_ev": 1.811, "relaxation": {"converged": true, "steps": 48, "energy_change_ev": -3.056, "largest_force_left_ev_per_angstrom": 0.047}, "structure_from_the_learned_potential": {"cubic_cell_side_angstrom": 13.694, "positions_angstrom": {"Ge": [[10.139, 11.22, 9.146], [6.235, 3.079, 6.678], [7.015, 10.785, 3.849], [9.066, 10.376, 1.45], [0.543, 4.612, 10.339], [9.351, 4.843, 6.529], [3.49, 0.96, 12.299], [1.35, 5.936, 4.194], [8.538, 9.957, 11.923], [11.326, 5.054, 8.956], [2.107, 12.922, 10.107], [6.903, 11.455, 7.482]], "Sb": [[2.965, 4.073, 1.86], [1.85, 12.758, 1.237], [3.83, 3.231, 9.498], [5.615, 8.682, 0.08], [13.074, 12.11, 6.154], [4.819, 8.771, 6.945], [1.424, 9.957, 3.879], [9.476, 12.512, 12.412], [13.45, 7.791, 6.889], [2.298, 7.722, 12.678]], "Se": [[0.877, 4.664, 12.876], [12.868, 11.276, 3.706], [8.413, 2.787, 5.761], [12.069, 3.321, 10.36], [4.561, 11.279, 7.738], [9.933, 9.097, 10.213], [11.733, 4.642, 6.626], [8.079, 12.499, 9.269], [1.03, 3.688, 3.589], [4.399, 3.117, 12.022], [0.324, 1.105, 1.827], [8.68, 6.562, 5.022], [3.255, 9.794, 0.237], [5.131, 3.503, 3.261], [3.959, 0.529, 0.865], [4.575, 6.479, 12.706], [9.063, 8.472, 0.036], [4.31, 12.825, 11.022], [6.238, 9.686, 11.433], [1.447, 9.808, 6.52], [1.195, 0.875, 11.591], [9.168, 9.725, 3.696], [5.712, 5.434, 6.865], [8.981, 5.366, 8.848], [10.876, 11.747, 0.789], [3.017, 6.578, 2.64]], "Te": [[11.943, 1.006, 5.727], [2.29, 0.051, 7.596], [7.52, 0.925, 13.183], [10.509, 2.347, 1.997], [9.085, 2.656, 11.748], [1.962, 6.062, 6.72], [2.803, 12.471, 3.865], [9.695, 5.687, 2.812], [12.879, 7.399, 3.91], [0.735, 10.695, 10.308], [13.003, 7.906, 0.957], [4.336, 2.051, 5.177], [10.288, 0.144, 3.567], [12.796, 6.976, 9.951], [5.047, 9.063, 4.137], [8.413, 5.232, 12.464], [12.248, 1.426, 0.037], [7.43, 5.014, 1.343], [0.488, 2.084, 7.502], [5.127, 5.753, 9.332], [10.815, 10.528, 6.754], [6.772, 11.69, 1.372], [12.398, 5.308, 0.372], [7.237, 12.902, 5.364], [7.608, 8.971, 7.256], [11.737, 12.738, 10.506], [6.166, 1.786, 8.896], [2.755, 8.826, 10.077]]}}, "structure_relaxed_by_dft": {"cubic_cell_side_angstrom": 13.694, "positions_angstrom": {"Ge": [[10.352, 11.49, 8.838], [6.345, 3.21, 6.841], [6.771, 10.65, 3.807], [8.982, 10.466, 1.416], [0.773, 4.326, 10.377], [9.5, 4.845, 6.451], [3.239, 1.059, 12.273], [1.538, 5.466, 3.866], [8.506, 10.261, 11.86], [11.573, 5.247, 8.826], [1.972, 12.95, 10.044], [6.901, 11.569, 7.345]], "Sb": [[3.574, 3.936, 1.703], [1.466, 12.668, 1.184], [3.87, 3.378, 9.436], [5.699, 8.73, 13.662], [12.605, 12.394, 5.123], [4.777, 8.796, 7.004], [1.579, 9.663, 3.896], [9.38, 12.809, 12.436], [13.66, 7.616, 6.676], [2.265, 7.801, 12.801]], "Se": [[0.961, 4.729, 12.825], [12.748, 10.311, 3.483], [8.515, 2.743, 5.951], [12.086, 3.581, 10.414], [4.664, 11.192, 8.086], [10.234, 9.643, 10.322], [11.891, 4.569, 6.507], [8.349, 12.822, 8.784], [1.612, 3.194, 3.22], [4.16, 3.209, 12.001], [13.565, 0.481, 2.475], [8.943, 6.594, 4.919], [3.352, 9.813, 0.375], [5.548, 3.425, 3.369], [3.461, 0.697, 0.895], [4.493, 6.494, 12.619], [9.069, 8.658, 13.559], [4.137, 12.921, 11.08], [6.266, 9.743, 11.276], [1.568, 9.708, 6.556], [1.025, 1.051, 11.359], [8.989, 9.713, 3.661], [6.047, 5.598, 7.068], [9.226, 5.673, 8.672], [10.701, 11.95, 0.767], [3.031, 6.459, 2.332]], "Te": [[11.727, 0.962, 7.374], [2.174, 13.52, 7.468], [7.536, 0.801, 0.065], [10.396, 2.079, 3.186], [9.373, 2.655, 12.686], [2.031, 5.709, 6.401], [2.672, 12.243, 3.68], [9.579, 5.63, 2.665], [12.825, 6.515, 3.572], [0.577, 10.754, 10.354], [12.992, 7.833, 1.152], [4.316, 2.424, 5.424], [10.079, 13.236, 4.17], [13.4, 7.025, 9.541], [4.937, 8.849, 4.133], [8.113, 5.119, 12.586], [11.906, 1.779, 0.88], [7.064, 5.416, 1.409], [0.591, 2.034, 7.29], [5.234, 5.876, 9.535], [11.263, 10.402, 6.704], [6.538, 11.523, 1.317], [12.356, 5.863, 13.101], [6.493, 12.852, 5.115], [7.657, 9.131, 7.147], [11.85, 13.403, 9.832], [6.274, 1.922, 9.03], [2.616, 8.895, 10.166]]}}, "run_times": ["a learned potential's quench at 0.5 K/ps in LAMMPS, 4 melts to a run, 4 runs (399 to 401 atoms): 4,295 to 4,703 s each on 4 vCPUs (Intel Xeon).", "a learned potential's quench of 6 small cells in LAMMPS (79 atoms): 148 s on 4 vCPUs (Intel Xeon).", "r²SCAN-D3 relaxation, 6 runs (76 to 80 atoms): 156 to 1,074 s each on 16 vCPUs (AMD EPYC, Intel Xeon).", "r²SCAN-D3 single point, 6 runs (76 to 80 atoms): 9 to 29 s each on 16 vCPUs (AMD EPYC, Intel Xeon).", "HSE06 single point, 6 runs (76 to 80 atoms): 31 to 71 s each on 16 vCPUs (AMD EPYC, Intel Xeon)."]}